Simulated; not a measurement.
{"series": "Ordered monolayers: O–H* + R–Si(OH)₃ → O–Si(OH)₂R* + H₂O; 4H-SiC(0001), with one OH on each top Si atom; 2.44 molecules per nm²", "what_changes": "the tail", "about": "These values are gathered from the members' own records, and the series may have further members that aren't given here. A pair of members is compared in the methods that have both. The methods disagree on it if two put it in opposite orders, each by more than any stated margin, and it's otherwise too close to tell if one is within that margin. Signs are counted likewise. A percentage is null where the mean size is within the margin. Agreement between methods doesn't show that they're right.", "quantities": [{"quantity": "the energy of the equation, per molecule, in eV", "methods_and_checks": ["Plane-wave PAW DFT in VASP 6.6.1, at 0 K with no vibrations. rev-vdW-DF2 relaxed the structures, and r²SCAN+rVV10, optB88-vdW and BEEF-vdW are single points on those. These calculations missed our marks against measured monolayers, as their changes of work function are off by 69 to 87%, mostly too negative, and their energies are unchecked. A second, harder search of 55 random layers found a packing over 0.1 eV lower for 3 of them, by up to 0.3 eV (16%). It moved their changes of work function, which depend strongly on the packing, by about 0.14 eV (12%) on average, and by up to 1.6 eV."], "members": [{"member": "R = 1H,1H,2H,2H-perfluorohexyl", "rev-vdW-DF2": -0.95, "r²SCAN+rVV10": -1.06, "optB88-vdW": -1.32, "BEEF-vdW": -0.65}, {"member": "R = 1H,1H,2H,2H-perfluorodecyl", "rev-vdW-DF2": -1.28, "r²SCAN+rVV10": -1.45, "optB88-vdW": -1.86, "BEEF-vdW": -1.1}], "agreement": {"margin": 0.1, "all methods": {"on_each_member's_sign": {"agree": 2, "disagree": 0}, "on_each_pair's_order": {"agree": 1, "disagree": 0}}, "r²SCAN+rVV10 against rev-vdW-DF2": {"on_each_member's_sign": {"agree": 2, "disagree": 0}, "on_each_pair's_order": {"agree": 1, "disagree": 0}, "mean_difference": -0.14, "mean_absolute_difference_as_percent_of_the_mean_size": 12.6, "mean_absolute_difference_in_changes_between_members_as_percent_of_their_mean_size": 18.2}, "optB88-vdW against rev-vdW-DF2": {"on_each_member's_sign": {"agree": 2, "disagree": 0}, "on_each_pair's_order": {"agree": 1, "disagree": 0}, "mean_difference": -0.475, "mean_absolute_difference_as_percent_of_the_mean_size": 42.6, "mean_absolute_difference_in_changes_between_members_as_percent_of_their_mean_size": 63.6}, "BEEF-vdW against rev-vdW-DF2": {"on_each_member's_sign": {"agree": 2, "disagree": 0}, "on_each_pair's_order": {"agree": 1, "disagree": 0}, "mean_difference": 0.24, "mean_absolute_difference_as_percent_of_the_mean_size": 21.5, "mean_absolute_difference_in_changes_between_members_as_percent_of_their_mean_size": 36.4}}}, {"quantity": "the change of work function, in eV", "methods_and_checks": ["Plane-wave PAW DFT in VASP 6.6.1, at 0 K with no vibrations. rev-vdW-DF2 relaxed the structures, and r²SCAN+rVV10, optB88-vdW and BEEF-vdW are single points on those. These calculations missed our marks against measured monolayers, as their changes of work function are off by 69 to 87%, mostly too negative, and their energies are unchecked. A second, harder search of 55 random layers found a packing over 0.1 eV lower for 3 of them, by up to 0.3 eV (16%). It moved their changes of work function, which depend strongly on the packing, by about 0.14 eV (12%) on average, and by up to 1.6 eV."], "members": [{"member": "R = 1H,1H,2H,2H-perfluorohexyl", "rev-vdW-DF2": 1.41, "r²SCAN+rVV10": 1.45, "optB88-vdW": 1.41, "BEEF-vdW": 1.4}, {"member": "R = 1H,1H,2H,2H-perfluorodecyl", "rev-vdW-DF2": 0.04, "r²SCAN+rVV10": 0.07, "optB88-vdW": 0.03, "BEEF-vdW": 0.04}], "agreement": {"margin": 0.3, "all methods": {"on_each_member's_sign": {"agree": 1, "disagree": 0, "too_close_to_tell": 1}, "on_each_pair's_order": {"agree": 1, "disagree": 0}}, "r²SCAN+rVV10 against rev-vdW-DF2": {"on_each_member's_sign": {"agree": 1, "disagree": 0, "too_close_to_tell": 1}, "on_each_pair's_order": {"agree": 1, "disagree": 0}, "mean_difference": 0.035, "mean_absolute_difference_as_percent_of_the_mean_size": 4.8, "mean_absolute_difference_in_changes_between_members_as_percent_of_their_mean_size": 0.7}, "optB88-vdW against rev-vdW-DF2": {"on_each_member's_sign": {"agree": 1, "disagree": 0, "too_close_to_tell": 1}, "on_each_pair's_order": {"agree": 1, "disagree": 0}, "mean_difference": -0.005, "mean_absolute_difference_as_percent_of_the_mean_size": 0.7, "mean_absolute_difference_in_changes_between_members_as_percent_of_their_mean_size": 0.7}, "BEEF-vdW against rev-vdW-DF2": {"on_each_member's_sign": {"agree": 1, "disagree": 0, "too_close_to_tell": 1}, "on_each_pair's_order": {"agree": 1, "disagree": 0}, "mean_difference": -0.005, "mean_absolute_difference_as_percent_of_the_mean_size": 0.7, "mean_absolute_difference_in_changes_between_members_as_percent_of_their_mean_size": 0.7}}}]}